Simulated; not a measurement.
{"series": "Wet etching by F⁻, with 1 further water molecule: Si(OH)₃ bound to N", "what_changes": "the group that leaves", "about": "These values are gathered from the members' own records, and the series may have further members that aren't given here. A pair of members is compared in the methods that have both. The methods disagree on it if two put it in opposite orders, each by more than any stated margin, and it's otherwise too close to tell if one is within that margin. Signs are counted likewise. A percentage is null where the mean size is within the margin. Agreement between methods doesn't show that they're right.", "quantities": [{"quantity": "the free-energy barrier at 25 °C, in kJ/mol, as the largest rise from the separate reactants, their complex or an intermediate", "methods_and_checks": ["Each cluster is a free molecule, whose name gives the bond that breaks after a dash, or as atoms 1 and 2 of its SMILES, and one step's rate isn't a film's etch rate. The functionals' values are def2-TZVPD single points by PySCF 2.15.1, in SMD water unless another continuum is named, on B3LYP-D4's structures, which a learned potential proposed, and with B3LYP-D4's vibrations. Any CCSD(T) is Psi4 1.11's DLPNO, with MP2's correction to the basis limit and ωB97M-V's solvation. The separate reactants are the cluster alone, and the etchant with its waters, each at 1 mol/L but for water, which is pure. Every method's barrier is along the path whose top is the lowest found by ωB97M-V, though it may start from a minimum beside that path, and every method's highest free energy is on that same path, which needn't be the lowest by the other methods. These calculations missed their check against measurements. ωB97M-V's barriers are 13 kJ/mol (17%) off on average for molecules in water, and order 49 of 53 clearly different pairs rightly, but its differences are about as far off as the measured ones are large. Against films' etch rates it's 27 kJ/mol (30%) off for Si, Ge and their compounds, and 44 (54%) too low for metals' oxides. It orders only 24 of 35 clear pairs of films rightly, and wrongly makes nitride faster than silica in dilute HF, and Ge slower than Si in H₂O₂.", "The continuum alone hydrates a small ion too weakly, so with few waters the separate reactants lie too high, by tens of kJ/mol where there are none, and the levels above them are too low. The barrier can still be much higher, with so little water to carry a proton or hydrate the group that leaves."], "members": [{"member": "Si(OH)₃–NH₂", "note": "Associative.", "ωB97M-V": 24.7, "PBE0-D3(BJ)": 27.7, "r²SCAN-D4": 23.9, "LC-ωPBE-D3(BJ)": 25.1, "CCSD(T)": 23.3, "ωB97M-V in C-PCM": 31.6}, {"member": "Si(OH)₃–NHSiH₃", "note": "Associative.", "ωB97M-V": 47.7, "PBE0-D3(BJ)": 52.1, "r²SCAN-D4": 46.4, "LC-ωPBE-D3(BJ)": 50.0, "CCSD(T)": 49.4, "ωB97M-V in C-PCM": 58.2}], "agreement": {"margin": 4.0, "all methods": {"on_each_member's_sign": {"agree": 2, "disagree": 0}, "on_each_pair's_order": {"agree": 1, "disagree": 0}}, "PBE0-D3(BJ) against ωB97M-V": {"on_each_member's_sign": {"agree": 2, "disagree": 0}, "on_each_pair's_order": {"agree": 1, "disagree": 0}, "mean_difference": 3.7, "mean_absolute_difference_as_percent_of_the_mean_size": 10.2, "mean_absolute_difference_in_changes_between_members_as_percent_of_their_mean_size": 6.1}, "r²SCAN-D4 against ωB97M-V": {"on_each_member's_sign": {"agree": 2, "disagree": 0}, "on_each_pair's_order": {"agree": 1, "disagree": 0}, "mean_difference": -1.05, "mean_absolute_difference_as_percent_of_the_mean_size": 2.9, "mean_absolute_difference_in_changes_between_members_as_percent_of_their_mean_size": 2.2}, "LC-ωPBE-D3(BJ) against ωB97M-V": {"on_each_member's_sign": {"agree": 2, "disagree": 0}, "on_each_pair's_order": {"agree": 1, "disagree": 0}, "mean_difference": 1.35, "mean_absolute_difference_as_percent_of_the_mean_size": 3.7, "mean_absolute_difference_in_changes_between_members_as_percent_of_their_mean_size": 8.3}, "CCSD(T) against ωB97M-V": {"on_each_member's_sign": {"agree": 2, "disagree": 0}, "on_each_pair's_order": {"agree": 1, "disagree": 0}, "mean_difference": 0.15, "mean_absolute_difference_as_percent_of_the_mean_size": 4.3, "mean_absolute_difference_in_changes_between_members_as_percent_of_their_mean_size": 13.5}, "ωB97M-V in C-PCM against ωB97M-V": {"on_each_member's_sign": {"agree": 2, "disagree": 0}, "on_each_pair's_order": {"agree": 1, "disagree": 0}, "mean_difference": 8.7, "mean_absolute_difference_as_percent_of_the_mean_size": 24.0, "mean_absolute_difference_in_changes_between_members_as_percent_of_their_mean_size": 15.7}}}, {"quantity": "the path's highest free energy above the separate reactants at 25 °C, in kJ/mol", "methods_and_checks": ["Each cluster is a free molecule, whose name gives the bond that breaks after a dash, or as atoms 1 and 2 of its SMILES, and one step's rate isn't a film's etch rate. The functionals' values are def2-TZVPD single points by PySCF 2.15.1, in SMD water unless another continuum is named, on B3LYP-D4's structures, which a learned potential proposed, and with B3LYP-D4's vibrations. Any CCSD(T) is Psi4 1.11's DLPNO, with MP2's correction to the basis limit and ωB97M-V's solvation. The separate reactants are the cluster alone, and the etchant with its waters, each at 1 mol/L but for water, which is pure. Every method's barrier is along the path whose top is the lowest found by ωB97M-V, though it may start from a minimum beside that path, and every method's highest free energy is on that same path, which needn't be the lowest by the other methods. These calculations missed their check against measurements. ωB97M-V's barriers are 13 kJ/mol (17%) off on average for molecules in water, and order 49 of 53 clearly different pairs rightly, but its differences are about as far off as the measured ones are large. Against films' etch rates it's 27 kJ/mol (30%) off for Si, Ge and their compounds, and 44 (54%) too low for metals' oxides. It orders only 24 of 35 clear pairs of films rightly, and wrongly makes nitride faster than silica in dilute HF, and Ge slower than Si in H₂O₂.", "The continuum alone hydrates a small ion too weakly, so with few waters the separate reactants lie too high, by tens of kJ/mol where there are none, and the levels above them are too low. The barrier can still be much higher, with so little water to carry a proton or hydrate the group that leaves."], "members": [{"member": "Si(OH)₃–NH₂", "ωB97M-V": 15.3, "PBE0-D3(BJ)": 14.6, "r²SCAN-D4": 6.2, "LC-ωPBE-D3(BJ)": 19.6, "CCSD(T)": 13.4, "ωB97M-V in C-PCM": 19.3}, {"member": "Si(OH)₃–NHSiH₃", "ωB97M-V": 33.9, "PBE0-D3(BJ)": 34.4, "r²SCAN-D4": 23.5, "LC-ωPBE-D3(BJ)": 40.1, "CCSD(T)": 33.7, "ωB97M-V in C-PCM": 41.2}], "agreement": {"margin": 4.0, "all methods": {"on_each_member's_sign": {"agree": 2, "disagree": 0}, "on_each_pair's_order": {"agree": 1, "disagree": 0}}, "PBE0-D3(BJ) against ωB97M-V": {"on_each_member's_sign": {"agree": 2, "disagree": 0}, "on_each_pair's_order": {"agree": 1, "disagree": 0}, "mean_difference": -0.1, "mean_absolute_difference_as_percent_of_the_mean_size": 2.4, "mean_absolute_difference_in_changes_between_members_as_percent_of_their_mean_size": 6.5}, "r²SCAN-D4 against ωB97M-V": {"on_each_member's_sign": {"agree": 2, "disagree": 0}, "on_each_pair's_order": {"agree": 1, "disagree": 0}, "mean_difference": -9.75, "mean_absolute_difference_as_percent_of_the_mean_size": 39.6, "mean_absolute_difference_in_changes_between_members_as_percent_of_their_mean_size": 7.0}, "LC-ωPBE-D3(BJ) against ωB97M-V": {"on_each_member's_sign": {"agree": 2, "disagree": 0}, "on_each_pair's_order": {"agree": 1, "disagree": 0}, "mean_difference": 5.25, "mean_absolute_difference_as_percent_of_the_mean_size": 21.3, "mean_absolute_difference_in_changes_between_members_as_percent_of_their_mean_size": 10.2}, "CCSD(T) against ωB97M-V": {"on_each_member's_sign": {"agree": 2, "disagree": 0}, "on_each_pair's_order": {"agree": 1, "disagree": 0}, "mean_difference": -1.05, "mean_absolute_difference_as_percent_of_the_mean_size": 4.3, "mean_absolute_difference_in_changes_between_members_as_percent_of_their_mean_size": 9.1}, "ωB97M-V in C-PCM against ωB97M-V": {"on_each_member's_sign": {"agree": 2, "disagree": 0}, "on_each_pair's_order": {"agree": 1, "disagree": 0}, "mean_difference": 5.65, "mean_absolute_difference_as_percent_of_the_mean_size": 23.0, "mean_absolute_difference_in_changes_between_members_as_percent_of_their_mean_size": 17.7}}}]}